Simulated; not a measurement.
{"series": "Adsorption of compounds of Al on AlN(10-10), with one F on each top Al and one H on each top N", "what_changes": "the ligands", "about": "These values are gathered from the members' own records, and the series may have further members that aren't given here. A pair of members is compared in the methods that have both. The methods disagree on it if two put it in opposite orders, each by more than any stated margin, and it's otherwise too close to tell if one is within that margin. Signs are counted likewise. A percentage is null where the mean size is within the margin. Agreement between methods doesn't show that they're right.", "quantities": [{"quantity": "adsorption energy, in eV", "methods_and_checks": ["Plane-wave PAW DFT, with one adsorbate in a periodic slab's cell. A learned potential proposed the poses, r²SCAN+rVV10 relaxed the best, and the other functionals took its lowest structure, which they relaxed again on metals and left as it was elsewhere, so another form may be lower in them. Each value is for the lowest structure found in which the adsorbate stays whole, counted from the clean slab and the free adsorbate, and is negative for binding. A member that reacted in every start, or in effect in its lowest structure, is missing. Reactions weren't searched for and no barrier was calculated, so a member with no remark on a lower product may be only metastable too. Members can also differ in their cell, as each one's coverage shows, and unlike surfaces in their slab's thickness and in how fully they're ended."], "members": [{"member": "AlCl3", "note": "1.1 per nm²; Al bonded to the surface's F at 1.86 Å, hydrogen-bonded; counted from the monomer, though its vapour can be largely dimers; its class is unchecked against measurements", "r²SCAN+rVV10": -1.4, "rev-vdW-DF2": -1.15, "RPBE-D3": -1.1, "HSE06-D3": -1.47, "ωB97M-V": -1.41}, {"member": "AlMe2Cl", "note": "1.1 per nm²; Al bonded to the surface's F at 1.94 Å, hydrogen-bonded; counted from the monomer, though its vapour can be largely dimers; its class is unchecked against measurements", "r²SCAN+rVV10": -1.18, "rev-vdW-DF2": -0.97, "RPBE-D3": -0.91, "HSE06-D3": -1.23, "ωB97M-V": -1.19}, {"member": "AlMe3", "note": "1.1 per nm²; Al bonded to the surface's F at 2.02 Å; counted from the monomer, though its vapour can be largely dimers; its class is unchecked against measurements", "r²SCAN+rVV10": -0.96, "rev-vdW-DF2": -0.75, "RPBE-D3": -0.73, "HSE06-D3": -0.99, "ωB97M-V": -0.96}], "agreement": {"margin": 0.05, "all methods": {"on_each_member's_sign": {"agree": 3, "disagree": 0}, "on_each_pair's_order": {"agree": 3, "disagree": 0}}, "rev-vdW-DF2 against r²SCAN+rVV10": {"on_each_member's_sign": {"agree": 3, "disagree": 0}, "on_each_pair's_order": {"agree": 3, "disagree": 0}, "mean_difference": 0.223, "mean_absolute_difference_as_percent_of_the_mean_size": 18.9, "mean_absolute_difference_in_changes_between_members_as_percent_of_their_mean_size": 9.1}, "RPBE-D3 against r²SCAN+rVV10": {"on_each_member's_sign": {"agree": 3, "disagree": 0}, "on_each_pair's_order": {"agree": 3, "disagree": 0}, "mean_difference": 0.267, "mean_absolute_difference_as_percent_of_the_mean_size": 22.6, "mean_absolute_difference_in_changes_between_members_as_percent_of_their_mean_size": 15.9}, "HSE06-D3 against r²SCAN+rVV10": {"on_each_member's_sign": {"agree": 3, "disagree": 0}, "on_each_pair's_order": {"agree": 3, "disagree": 0}, "mean_difference": -0.05, "mean_absolute_difference_as_percent_of_the_mean_size": 4.2, "mean_absolute_difference_in_changes_between_members_as_percent_of_their_mean_size": 9.1}, "ωB97M-V against r²SCAN+rVV10": {"on_each_member's_sign": {"agree": 3, "disagree": 0}, "on_each_pair's_order": {"agree": 3, "disagree": 0}, "mean_difference": -0.00667, "mean_absolute_difference_as_percent_of_the_mean_size": 0.6, "mean_absolute_difference_in_changes_between_members_as_percent_of_their_mean_size": 2.3}}}]}